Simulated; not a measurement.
{"material": "Fm-3m Ag(110) on C2/c SrGa₄O₇(110)", "family": "metals on semiconductors and insulators", "design": {"substrate": "SrGa4O7", "film": "Ag", "fit": 1}, "method": "One abrupt interface between two stoichiometric slabs in vacuum, at 0 K, with the film strained to the substrate. Indices are on the axes of each space group's standard setting. Each crystal was relaxed beforehand in r²SCAN+rVV10 in VASP. The learned potential PET-MAD ranked its faces and endings, and with D3 chose the arrangement, and but for magnetic metals and some other magnets set the film's thinning and inner displacements and each slab's far face, which DFT holds as they are. r²SCAN+rVV10 in our DFT code (PAW, 480 eV, dipole correction) relaxed up to 6 Å on each side of the interface, and the same atoms of each slab alone, for up to three pairs of endings. The values are those of the pair with the highest work of separation less the cost of its two cuts, which is the potential's less what the bare slabs gain in DFT. Band edges are those of the unstrained bulk crystals in HSE06, plus any spin–orbit shift from r²SCAN in VASP, lined up by the atoms' potentials in each slab's middle, and followed to the interface along any field there.", "check_against_measurements": {"summary": "The barriers were compared with published measurements on 249 pairs, whatever face was measured and with a pair's two barriers related by its measured gap, and were 0.45 eV off for electrons and 0.53 for holes (root mean square), with the largest misses on wide gaps. Their differences between two substrates under one metal beat predicting none, though for electrons only narrowly without the gaps of over 5 eV, but those between two metals on one substrate didn't: they were 0.44 eV off against 0.38, though 70% of those measured at 0.2 eV or more had the right sign. The works were compared with those of 62 pairs, mostly from liquid drops on ceramics or glass and then raised by 28% (the median by which the solid metals' calculated surface energies exceed their liquids' measured surface tensions), and were 0.76 J/m² too high on average, most of all on nitrides, SiC and diamond, and their differences were worse than predicting none (1.04 against 0.54 J/m²). The dipole is unchecked. Where two metals' barriers were calculated to differ by 0.65 eV or more, the measured difference was typically a third of that, so a ranking of metals is the calculation's, and may not hold in real contacts. The 25 electron barriers that were calculated at 0.6 eV or less, with 1.5 eV or more for holes, were 0.5 eV too low on average. About a fifth of the library was added after this comparison: most of its magnets, ordered alloys and semimetals, every crystal of over 24 atoms, and those with Pr, Nd or a noble gas. Eleven electron barriers with those metals, seven of them Cr's, were then 0.77 eV off, or 0.43 without Cr on BN, which was 2.2 eV too low. Three more were stopped unfinished.", "properties": {"electron barrier": {"bar": "missed, with an error in a change of substrate of 0.63 eV, against a bar of 0.40 and 1.31 for predicting no change", "least_change_taken_as_resolved": "0.65 eV"}, "hole barrier": {"bar": "missed, with an error in a change of substrate of 0.80 eV, against a bar of 0.40 and 1.71 for predicting no change", "least_change_taken_as_resolved": "0.8 eV"}}, "failed": {"a barrier's change between two metals on one substrate": "an error of 0.44 eV, against a bar of 0.40 and 0.38 for predicting no change", "work of separation": "an error in a change of 1.04 J/m², against a bar of 0.45 and 0.54 for predicting no change"}}, "known_limit": "Against measurements of liquid metals on crystals with a gap, this method's works of separation did worse than predicting no change. They are those of ideal, clean faces, and can be many times the measured ones, above all on diamond, SiC and nitrides.", "warnings": ["Nothing tests how far the two crystals would react in time, or whether this interface could be grown. Other faces, endings or oxygen contents can give very different values."], "substrate": {"formula": "SrGa4O7", "space_group": "C2/c", "lattice_lengths_A": [13.459, 9.214, 5.705], "face": "(110)", "cells_in_the_ending": 1, "outer_planes_before_relaxing": "GaO, O₂ at 0.6 Å, Sr at 0.9 Å, GaO at 1.4 Å", "on_the_relaxed_bare_face": "each element's outermost atom lies at a depth of 0.0 Å for O, 0.6 Å for Ga and 0.8 Å for Sr", "hse06_gap_eV": 4.37, "r2scan_rvv10_gap_without_spin_orbit_coupling_eV": 3.16, "spin_orbit_coupling_included": true, "bare_ionisation_energy_eV": 7.29, "bare_electron_affinity_eV": 2.91}, "film": {"formula": "Ag", "space_group": "Fm-3m", "lattice_lengths_A": [4.083, 4.083, 4.083], "face": "(110)", "cells_in_the_ending": 1, "outer_planes_before_relaxing": "Ag, Ag at 1.4 Å, Ag at 2.9 Å", "note": "The lattice lengths are the unstrained crystal's, and the bare levels the strained film's.", "bare_work_function_eV": 4.23}, "fit": "8 cells of Ag(110) on 2 of SrGa₄O₇(110), with [1-10] along [001], in 90.7 Å² and 208 atoms; the film is strained by +0.7% and −4.4% in the plane and +2.6% along its normal", "values": {"electron_barrier_eV": 1.22, "hole_barrier_eV": 3.16, "work_of_separation_J_per_m2": 1.25, "shortest_distance_across_A": 2.21, "interface_dipole_eV": 0.1}, "standard_errors": {}, "definitions": {"electron_barrier_eV": "The substrate's conduction edge less the Fermi level.", "hole_barrier_eV": "The Fermi level less the substrate's valence edge.", "work_of_separation_J_per_m2": "The energy to part the interface into two relaxed slabs, with the film still strained.", "shortest_distance_across_A": "The shortest distance between an atom of the substrate and one of the film.", "interface_dipole_eV": "How far joining raises the film's levels against the substrate's, from where a common vacuum level puts them."}, "search": ["the learned potential PET-MAD, with D3's dispersion, relaxed 32 placings, and has a work of separation of 1.31 J/m² for this one", "SrGa₄O₇ ends, before relaxing and in one cell of its face, in GaO, O₂ at 0.6 Å, Sr at 0.9 Å, GaO at 1.4 Å"], "other_endings": [], "bonding": "shortest distance across 2.21 Å (Ag–O, the film's atom first); contacts within 1.17 times their covalent radii and 0.7 Å of both atoms' shortest: Ag–O 5.5 per nm² at 2.21–2.36 Å, Ag–Ga 5.5 per nm² at 2.65–2.93 Å", "structure": {"cell_A": [[5.705, 0.0, 0.0], [2.061, 15.898, 0.0], [0.0, 0.0, 48.0]], "symbols": "O Ga O O Sr O Ga Ga O O Ga O O Ga O O Ga Ga O Sr O O Ga O O Ga O O Sr O Ga Ga O O Ga O O Ga O O Ga Ga O Sr O O Ga O O Ga O O Sr O Ga Ga O O Ga O O Ga O O Ga Ga O Sr O O Ga O O Ga O O Sr O Ga Ga O O Ga O O Ga O O Ga Ga O Sr O O Ga O O Ga O O Sr O Ga Ga O O Ga O O Ga O O Ga Ga O Sr O O Ga O O Ga O O Sr O Ga Ga O O Ga O O Ga O O Ga Ga O Sr O O Ga O Ag Ag Ag Ag Ag Ag Ag Ag Ag Ag Ag Ag Ag Ag Ag Ag Ag Ag Ag Ag Ag Ag Ag Ag Ag Ag Ag Ag Ag Ag Ag Ag Ag Ag Ag Ag Ag Ag Ag Ag Ag Ag Ag Ag Ag Ag Ag Ag Ag Ag Ag Ag Ag Ag Ag Ag Ag Ag Ag Ag Ag Ag Ag Ag", "substrate_atoms": 144, "positions_from_the_learned_potential_A": [[3.19, 6.52, 7.33], [4.67, 5.74, 7.89], [2.53, 2.22, 7.89], [5.96, 6.93, 8.12], [0.56, 1.06, 8.18], [4.76, 4.14, 8.69], [1.95, 6.58, 8.7], [3.02, 3.32, 9.15], [1.89, 4.86, 9.49], [2.74, 7.88, 9.69], [5.98, 4.12, 10.15], [0.6, 2.35, 10.33], [3.47, 2.75, 10.84], [3.88, 0.98, 10.99], [5.3, 5.15, 11.45], [2.23, 0.22, 11.52], [1.03, 1.59, 11.93], [6.01, 6.52, 12.39], [5.07, 0.9, 12.46], [3.49, 4.22, 12.91], [1.96, 6.19, 13.09], [1.68, 2.57, 13.29], [3.16, 7.47, 13.71], [4.82, 6.7, 13.8], [5.01, 3.74, 14.83], [0.97, 2.97, 14.91], [2.44, 7.87, 15.34], [2.16, 4.24, 15.54], [6.34, 6.22, 15.72], [0.87, 1.59, 16.17], [3.82, 3.91, 16.24], [4.91, 0.88, 16.72], [3.72, 2.27, 17.14], [4.53, 5.32, 17.15], [2.06, 1.52, 17.63], [6.34, 7.7, 17.8], [5.31, 0.13, 18.34], [3.89, 6.31, 18.51], [1.41, 2.51, 18.99], [2.22, 5.56, 19.0], [1.03, 6.95, 19.42], [2.13, 3.91, 19.9], [5.07, 6.24, 19.96], [5.31, 1.61, 20.42], [3.79, 3.58, 20.59], [1.68, 7.91, 20.8], [4.98, 4.86, 21.22], [0.93, 4.09, 21.31], [1.13, 1.13, 22.34], [2.79, 0.36, 22.42], [4.27, 5.26, 22.85], [3.98, 1.63, 23.05], [2.46, 3.61, 23.23], [6.6, 6.95, 23.7], [5.64, 1.29, 23.75], [4.93, 6.23, 24.19], [3.77, 7.63, 24.67], [0.62, 2.68, 24.69], [2.1, 6.88, 25.13], [2.44, 5.11, 25.33], [5.28, 5.46, 25.8], [5.6, 3.68, 26.01], [1.52, 7.82, 26.55], [3.92, 2.99, 26.55], [2.77, 4.43, 27.0], [3.69, 1.38, 27.45], [1.08, 3.68, 27.45], [5.13, 7.04, 27.67], [5.29, 1.16, 28.31], [3.4, 5.37, 28.41], [0.81, 2.48, 28.9], [2.27, 1.34, 28.6], [7.08, 14.47, 7.33], [2.85, 13.69, 7.89], [6.41, 10.17, 7.89], [4.14, 14.88, 8.12], [4.45, 9.01, 8.18], [2.93, 12.09, 8.69], [5.83, 14.53, 8.7], [6.9, 11.27, 9.15], [5.77, 12.8, 9.49], [6.62, 15.83, 9.69], [4.16, 12.07, 10.15], [4.48, 10.3, 10.33], [1.65, 10.7, 10.84], [2.06, 8.93, 10.99], [3.48, 13.1, 11.45], [6.11, 8.17, 11.52], [4.92, 9.54, 11.93], [4.19, 14.47, 12.39], [3.25, 8.85, 12.46], [1.66, 12.17, 12.91], [5.85, 14.14, 13.09], [5.56, 10.52, 13.29], [7.04, 15.42, 13.71], [2.99, 14.65, 13.8], [3.19, 11.69, 14.83], [4.85, 10.92, 14.91], [6.33, 15.82, 15.34], [6.04, 12.19, 15.54], [4.52, 14.17, 15.72], [4.75, 9.54, 16.17], [2.0, 11.86, 16.24], [3.09, 8.83, 16.72], [1.9, 10.22, 17.14], [2.71, 13.27, 17.15], [5.94, 9.47, 17.63], [4.52, 15.65, 17.8], [3.49, 8.08, 18.34], [2.06, 14.26, 18.51], [5.3, 10.46, 18.99], [6.1, 13.51, 19.0], [4.92, 14.9, 19.42], [6.01, 11.86, 19.9], [3.25, 14.19, 19.96], [3.49, 9.56, 20.42], [1.96, 11.53, 20.59], [5.56, 15.86, 20.8], [3.16, 12.81, 21.22], [4.82, 12.04, 21.31], [5.01, 9.08, 22.34], [6.67, 8.31, 22.42], [2.44, 13.21, 22.85], [2.16, 9.58, 23.05], [6.34, 11.56, 23.23], [4.78, 14.88, 23.68], [3.82, 9.27, 23.74], [3.11, 14.15, 24.2], [7.66, 15.57, 24.72], [4.54, 10.66, 24.66], [5.95, 14.79, 25.14], [6.44, 13.06, 25.34], [3.58, 13.41, 25.79], [3.91, 11.63, 26.03], [5.32, 15.78, 26.5], [2.26, 10.9, 26.57], [6.81, 12.35, 26.99], [2.13, 9.28, 27.46], [5.14, 11.56, 27.43], [3.09, 15.17, 27.47], [3.77, 9.04, 28.25], [1.81, 13.32, 28.34], [4.96, 10.38, 28.88], [6.47, 9.3, 28.69], [2.72, 10.41, 40.67], [4.05, 12.39, 39.27], [2.72, 10.41, 37.76], [4.05, 12.4, 36.29], [2.72, 10.4, 34.82], [4.05, 12.38, 33.37], [2.67, 10.46, 31.82], [3.99, 12.46, 30.32], [2.92, 6.43, 40.67], [4.25, 8.42, 39.27], [2.92, 6.43, 37.76], [4.25, 8.42, 36.29], [2.92, 6.43, 34.82], [4.25, 8.45, 33.34], [2.92, 6.36, 31.96], [4.11, 8.33, 30.57], [3.12, 2.46, 40.67], [4.45, 4.45, 39.27], [3.12, 2.46, 37.76], [4.44, 4.45, 36.29], [3.12, 2.44, 34.83], [4.46, 4.39, 33.34], [3.17, 2.54, 31.78], [4.54, 4.44, 30.14], [5.57, 10.41, 40.67], [6.9, 12.39, 39.27], [5.58, 10.41, 37.76], [6.9, 12.4, 36.29], [5.57, 10.41, 34.8], [6.9, 12.36, 33.32], [5.52, 10.49, 31.72], [6.86, 12.48, 30.27], [5.77, 6.43, 40.67], [1.4, 8.42, 39.27], [5.77, 6.43, 37.76], [1.39, 8.42, 36.29], [5.77, 6.43, 34.81], [1.38, 8.44, 33.33], [5.75, 6.33, 31.88], [1.33, 8.27, 30.56], [5.97, 2.46, 40.67], [1.59, 4.45, 39.27], [5.97, 2.46, 37.76], [1.59, 4.45, 36.29], [5.97, 2.44, 34.8], [1.6, 4.39, 33.35], [6.03, 2.59, 31.6], [1.69, 4.67, 30.21], [2.52, 14.38, 40.67], [1.79, 0.47, 39.27], [2.53, 14.38, 37.76], [1.79, 0.47, 36.29], [2.51, 14.4, 34.8], [1.79, 0.53, 33.32], [2.57, 14.32, 31.9], [1.98, 0.31, 30.58], [5.37, 14.38, 40.67], [4.64, 0.47, 39.27], [5.38, 14.38, 37.76], [4.64, 0.47, 36.29], [5.38, 14.42, 34.8], [4.66, 0.55, 33.25], [5.44, 14.31, 31.92], [4.78, 0.34, 30.44]], "relaxed_positions_A": [[3.19, 6.52, 7.33], [4.67, 5.74, 7.89], [2.53, 2.22, 7.89], [5.96, 6.93, 8.12], [0.56, 1.06, 8.18], [4.76, 4.14, 8.69], [1.95, 6.58, 8.7], [3.02, 3.32, 9.15], [1.89, 4.86, 9.49], [2.74, 7.88, 9.69], [5.98, 4.12, 10.15], [0.6, 2.35, 10.33], [3.47, 2.75, 10.84], [3.88, 0.98, 10.99], [5.3, 5.15, 11.45], [2.23, 0.22, 11.52], [1.03, 1.59, 11.93], [6.01, 6.52, 12.39], [5.07, 0.9, 12.46], [3.49, 4.22, 12.91], [1.96, 6.19, 13.09], [1.68, 2.57, 13.29], [3.16, 7.47, 13.71], [4.82, 6.7, 13.8], [5.01, 3.74, 14.83], [0.97, 2.97, 14.91], [2.44, 7.87, 15.34], [2.16, 4.24, 15.54], [6.34, 6.22, 15.72], [0.87, 1.59, 16.17], [3.82, 3.91, 16.24], [4.91, 0.88, 16.72], [3.72, 2.27, 17.14], [4.53, 5.32, 17.15], [2.06, 1.52, 17.63], [6.34, 7.7, 17.8], [5.31, 0.13, 18.34], [3.89, 6.31, 18.51], [1.41, 2.51, 18.99], [2.22, 5.56, 19.0], [1.03, 6.95, 19.42], [2.13, 3.91, 19.9], [5.07, 6.24, 19.96], [5.31, 1.61, 20.42], [3.79, 3.58, 20.59], [1.68, 7.91, 20.8], [4.98, 4.86, 21.22], [0.93, 4.09, 21.31], [1.13, 1.13, 22.34], [2.79, 0.36, 22.42], [4.27, 5.26, 22.85], [3.98, 1.63, 23.05], [2.46, 3.61, 23.23], [6.59, 6.94, 23.68], [5.64, 1.3, 23.75], [4.93, 6.23, 24.2], [3.76, 7.63, 24.66], [0.58, 2.74, 24.64], [2.09, 6.87, 25.13], [2.47, 5.11, 25.31], [5.31, 5.48, 25.8], [5.6, 3.69, 26.0], [1.5, 7.83, 26.53], [3.93, 2.99, 26.53], [2.77, 4.42, 26.99], [3.71, 1.38, 27.44], [1.1, 3.65, 27.42], [5.12, 7.06, 27.69], [5.32, 1.16, 28.3], [3.41, 5.36, 28.39], [0.82, 2.49, 28.9], [2.3, 1.35, 28.6], [7.08, 14.47, 7.33], [2.85, 13.69, 7.89], [6.41, 10.17, 7.89], [4.14, 14.88, 8.12], [4.45, 9.01, 8.18], [2.93, 12.09, 8.69], [5.83, 14.53, 8.7], [6.9, 11.27, 9.15], [5.77, 12.8, 9.49], [6.62, 15.83, 9.69], [4.16, 12.07, 10.15], [4.48, 10.3, 10.33], [1.65, 10.7, 10.84], [2.06, 8.93, 10.99], [3.48, 13.1, 11.45], [6.11, 8.17, 11.52], [4.92, 9.54, 11.93], [4.19, 14.47, 12.39], [3.25, 8.85, 12.46], [1.66, 12.17, 12.91], [5.85, 14.14, 13.09], [5.56, 10.52, 13.29], [7.04, 15.42, 13.71], [2.99, 14.65, 13.8], [3.19, 11.69, 14.83], [4.85, 10.92, 14.91], [6.33, 15.82, 15.34], [6.04, 12.19, 15.54], [4.52, 14.17, 15.72], [4.75, 9.54, 16.17], [2.0, 11.86, 16.24], [3.09, 8.83, 16.72], [1.9, 10.22, 17.14], [2.71, 13.27, 17.15], [5.94, 9.47, 17.63], [4.52, 15.65, 17.8], [3.49, 8.08, 18.34], [2.06, 14.26, 18.51], [5.3, 10.46, 18.99], [6.1, 13.51, 19.0], [4.92, 14.9, 19.42], [6.01, 11.86, 19.9], [3.25, 14.19, 19.96], [3.49, 9.56, 20.42], [1.96, 11.53, 20.59], [5.56, 15.86, 20.8], [3.16, 12.81, 21.22], [4.82, 12.04, 21.31], [5.01, 9.08, 22.34], [6.67, 8.31, 22.42], [2.44, 13.21, 22.85], [2.16, 9.58, 23.05], [6.34, 11.56, 23.23], [4.77, 14.88, 23.67], [3.82, 9.27, 23.75], [3.1, 14.16, 24.21], [7.65, 15.58, 24.71], [4.51, 10.69, 24.63], [5.94, 14.79, 25.13], [6.47, 13.07, 25.3], [3.61, 13.43, 25.78], [3.89, 11.64, 26.03], [5.32, 15.79, 26.49], [2.24, 10.91, 26.54], [6.78, 12.35, 26.97], [2.11, 9.29, 27.46], [5.13, 11.56, 27.4], [3.13, 15.14, 27.54], [3.76, 9.06, 28.23], [1.76, 13.32, 28.3], [4.94, 10.4, 28.88], [6.46, 9.32, 28.69], [2.75, 10.38, 40.67], [4.08, 12.37, 39.28], [2.75, 10.38, 37.76], [4.08, 12.37, 36.29], [2.74, 10.38, 34.82], [4.07, 12.36, 33.38], [2.69, 10.44, 31.82], [4.07, 12.41, 30.38], [2.95, 6.41, 40.67], [4.28, 8.4, 39.28], [2.95, 6.41, 37.76], [4.28, 8.4, 36.29], [2.95, 6.41, 34.83], [4.27, 8.43, 33.35], [2.93, 6.35, 31.95], [4.14, 8.34, 30.59], [3.15, 2.43, 40.67], [4.48, 4.42, 39.28], [3.15, 2.43, 37.76], [4.47, 4.42, 36.29], [3.15, 2.43, 34.82], [4.48, 4.38, 33.33], [3.19, 2.53, 31.77], [4.53, 4.46, 30.16], [5.6, 10.38, 40.67], [6.93, 12.37, 39.28], [5.61, 10.38, 37.76], [6.93, 12.37, 36.29], [5.6, 10.39, 34.8], [6.93, 12.35, 33.32], [5.56, 10.47, 31.74], [6.93, 12.47, 30.27], [5.8, 6.41, 40.67], [1.43, 8.4, 39.28], [5.8, 6.41, 37.76], [1.42, 8.4, 36.29], [5.8, 6.4, 34.81], [1.4, 8.42, 33.33], [5.75, 6.33, 31.88], [1.36, 8.27, 30.55], [6.0, 2.43, 40.67], [1.62, 4.42, 39.28], [6.0, 2.43, 37.76], [1.62, 4.42, 36.29], [6.0, 2.43, 34.79], [1.62, 4.38, 33.35], [6.05, 2.56, 31.61], [1.68, 4.64, 30.23], [2.55, 14.36, 40.67], [1.82, 0.45, 39.28], [2.56, 14.36, 37.76], [1.82, 0.45, 36.29], [2.54, 14.38, 34.82], [1.81, 0.51, 33.33], [2.61, 14.31, 31.9], [2.0, 0.32, 30.59], [5.4, 14.36, 40.67], [4.67, 0.45, 39.28], [5.41, 14.36, 37.76], [4.67, 0.45, 36.29], [5.41, 14.39, 34.81], [4.69, 0.53, 33.25], [5.47, 14.3, 31.91], [4.8, 0.33, 30.45]], "largest_force_eV_per_A": 0.054}, "run_times": ["structure search with the learned potential PET-MAD and D3 (208 atoms): 425 s on 16 vCPUs (AMD EPYC).", "r²SCAN+rVV10 potentials and edges of a bulk crystal in our DFT code (24 atoms): 7 s on 16 vCPUs (AMD EPYC).", "HSE06 band edges of a bulk crystal in our DFT code (24 atoms): 18 s on 60 vCPUs (AMD EPYC).", "r²SCAN+rVV10 relaxation of a slab in our DFT code, 3 runs (64 to 208 atoms): 49 to 1,977 s each on 16 vCPUs (AMD EPYC, Intel Xeon).", "r²SCAN+rVV10 single point of a slab in our DFT code (208 atoms): 262 s on 60 vCPUs (AMD EPYC).", "r²SCAN+rVV10 single point of a slab in our DFT code, 2 runs (64 to 144 atoms): 140 to 222 s each on 16 vCPUs (AMD EPYC)."]}